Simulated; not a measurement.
{"series": "Adsorption of oxidants on amorphous InGaZnO₄ with 6.9 OH per nm²", "what_changes": "the oxidant", "about": "These values are gathered from the members' own records, and the series may have further members that aren't given here. A pair of members is compared in the methods that have both. The methods disagree on it if two put it in opposite orders, each by more than any stated margin, and it's otherwise too close to tell if one is within that margin. Signs are counted likewise. A percentage is null where the mean size is within the margin. Agreement between methods doesn't show that they're right.", "quantities": [{"quantity": "adsorption energy, in eV", "methods_and_checks": ["Plane-wave PAW DFT, with one adsorbate in a periodic slab's cell. A learned potential proposed the poses, r²SCAN+rVV10 relaxed the best, and the other functionals took its lowest structure, which they relaxed again on metals and left as it was elsewhere, so another form may be lower in them. Each value is for the lowest structure found in which the adsorbate stays whole, counted from the clean slab and the free adsorbate, and is negative for binding. A member that reacted in every start, or in effect in its lowest structure, is missing. Reactions weren't searched for and no barrier was calculated, so a member with no remark on a lower product may be only metastable too. Members can also differ in their cell, as each one's coverage shows, and unlike surfaces in their slab's thickness and in how fully they're ended."], "members": [{"member": "H2O", "note": "0.9 per nm²; O bonded to the surface's Ga at 2.19 Å, hydrogen-bonded, reaching below the outermost atoms; counted from a metastable form of the clean slab; its class is unchecked against measurements", "r²SCAN+rVV10": -1.09, "rev-vdW-DF2": -0.89, "RPBE-D3": -0.73, "HSE06-D3": -0.95, "ωB97M-V": -0.98}, {"member": "H2O2", "note": "0.9 per nm²; O partly bonded to the surface's Ga at 2.32 Å, hydrogen-bonded, reaching below the outermost atoms; counted from a metastable form of the clean slab; its class is unchecked against measurements", "r²SCAN+rVV10": -1.34, "rev-vdW-DF2": -1.07, "RPBE-D3": -0.82, "HSE06-D3": -1.09, "ωB97M-V": -1.18}, {"member": "O2", "note": "0.9 per nm²; hydrogen-bonded, reaching below the outermost atoms; counted from a metastable form of the clean slab; its class is unchecked against measurements", "r²SCAN+rVV10": -0.24, "rev-vdW-DF2": -0.14, "RPBE-D3": -0.13, "HSE06-D3": -0.11, "ωB97M-V": -0.19}, {"member": "O3", "note": "0.9 per nm²; O bonded to the surface's Ga at 1.86 Å, with 1 Ga–O bond of the slab opened; counted from a metastable form of the clean slab; its class is unchecked against measurements", "r²SCAN+rVV10": -0.85, "rev-vdW-DF2": -0.58, "RPBE-D3": -0.42, "HSE06-D3": -0.69, "ωB97M-V": -1.0}, {"member": "N2O", "note": "0.9 per nm²; no bond to the surface; counted from a metastable form of the clean slab; its class is unchecked against measurements", "r²SCAN+rVV10": -0.43, "rev-vdW-DF2": -0.3, "RPBE-D3": -0.27, "HSE06-D3": -0.37, "ωB97M-V": -0.45}, {"member": "CO2", "note": "0.9 per nm²; C bonded to the surface's O at 1.38 Å, hydrogen-bonded, with 1 Ga–O bond of the slab opened; counted from a metastable form of the clean slab; the search also met a lower product of a reaction, at -1.06 eV in r²SCAN+rVV10; its class is unchecked against measurements", "r²SCAN+rVV10": -0.86, "rev-vdW-DF2": -0.63, "RPBE-D3": -0.41, "HSE06-D3": -0.83, "ωB97M-V": -0.92}], "agreement": {"margin": 0.05, "all methods": {"on_each_member's_sign": {"agree": 6, "disagree": 0}, "on_each_pair's_order": {"agree": 13, "disagree": 1, "too_close_to_tell": 1}}, "rev-vdW-DF2 against r²SCAN+rVV10": {"on_each_member's_sign": {"agree": 6, "disagree": 0}, "on_each_pair's_order": {"agree": 14, "disagree": 0, "too_close_to_tell": 1}, "mean_difference": 0.2, "mean_absolute_difference_as_percent_of_the_mean_size": 24.9, "mean_absolute_difference_in_changes_between_members_as_percent_of_their_mean_size": 17.4}, "RPBE-D3 against r²SCAN+rVV10": {"on_each_member's_sign": {"agree": 6, "disagree": 0}, "on_each_pair's_order": {"agree": 14, "disagree": 0, "too_close_to_tell": 1}, "mean_difference": 0.338, "mean_absolute_difference_as_percent_of_the_mean_size": 42.2, "mean_absolute_difference_in_changes_between_members_as_percent_of_their_mean_size": 39.9}, "HSE06-D3 against r²SCAN+rVV10": {"on_each_member's_sign": {"agree": 6, "disagree": 0}, "on_each_pair's_order": {"agree": 14, "disagree": 0, "too_close_to_tell": 1}, "mean_difference": 0.128, "mean_absolute_difference_as_percent_of_the_mean_size": 16.0, "mean_absolute_difference_in_changes_between_members_as_percent_of_their_mean_size": 18.8}, "ωB97M-V against r²SCAN+rVV10": {"on_each_member's_sign": {"agree": 6, "disagree": 0}, "on_each_pair's_order": {"agree": 13, "disagree": 0, "too_close_to_tell": 2}, "mean_difference": 0.015, "mean_absolute_difference_as_percent_of_the_mean_size": 11.4, "mean_absolute_difference_in_changes_between_members_as_percent_of_their_mean_size": 28.4}}}]}